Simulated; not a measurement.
{"title": "Diffusion of Cl through β-W, as an interstitial", "series": ["Cl in elemental metals, between the sites", "Light impurities in β-W, between the sites"], "method": "Plane-wave PAW DFT in VASP 6.6.1, in a neutral periodic cell of the ideal crystal, of fixed size, with no spin–orbit coupling. The supercells have no spin, though PBEsol tested the guest's main structures for a moment. The learned potentials PET-OMat-S 1.0 and PET-MAD-S 1.6 proposed structures and shaped the optimiser's steps, and give none of the values. r²SCAN relaxed them with quicker settings: a coarse 2×2×2 k-mesh, a smearing of 0.2 eV, a cutoff of 400 eV, and softer PAW datasets, some with fewer semicore shells. Those also gave the guest's force constants, by central differences with the host held still. Its final energies are single points at 500 eV, with the recommended or harder datasets, on a 4×4×4 mesh in the coarse mesh's density (Harris's energy), extrapolated from a smearing of 0.1 eV to none. For those each structure was given any symmetry that it had within 0.1 Å, and stretched to those datasets' lattice, which was relaxed at 800 eV. r²SCAN+rVV10, PBEsol and RPBE gave single points at those structures on the coarse mesh, stretched to each one's own lattice (for r²SCAN+rVV10 only to first order, by the pressure), and take r²SCAN's correction for the mesh and its force constants. Each relaxed its own gases and elements.", "search": "Between them the potentials found 6 forms and tried 30 paths. r²SCAN's runs on those that could matter numbered 4 for single points, 1 for relaxations and 2 for searches for saddles. Each new saddle that converged was followed down to its ends. Twenty random cases were searched again, harder and from another seed but with the same potentials. They gave no path that was over 0.02 eV (1%) lower. The guest may push out a host atom that stays near, but the crystal has no other defect. In a real film, grain boundaries are often much faster than the lattice.", "definitions": "A migration barrier is the highest saddle of the lowest path found on which the guest can travel without end in those directions, over its lowest form. Directions are on the conventional cell's three axes. The diffusivity is a lone interstitial's, from harmonic transition-state theory for each hop found, summed over the crystal's network of them. It counts only the guest's own vibrations, and leaves out the host's, tunnelling, recrossing, expansion, melting and changes of phase. The theory fails where a barrier is under a few kT, and an error of 0.1 eV is 0.75 decades at 400 °C. The activation energy and D₀ are those of the tangent to ln D against 1/kT. The permeability is the interstitials' steady flux times a film's thickness, with 1 bar of each named gas on one side and no guest on the other. It assumes a dilute solution, surfaces in equilibrium with the gases, and that no compound of the guest forms, so under a reactive gas it's only a coefficient, to be scaled down to the guest's real activity. A relaxation volume is the defect's swelling of the crystal at a fixed shape: the rise in the cell's pressure times its volume, over the bulk modulus for an even scaling of the perfect crystal. A free crystal's can differ much where the crystal is anisotropic or its atoms shift under pressure, and a small one even in sign. The strain energy is roughly what the even swelling would release, and hasn't been taken off.", "known_errors": "We found no sound measurement for this sort of guest and host, so these values are unchecked. In tests, a still finer mesh moved barriers by up to 0.04 eV (3%) in eight cases, harder datasets at 600 eV by up to 0.01 eV (1%) in six, and a self-consistent density by as much in five. The fine mesh's own correction can be 0.2 eV (about 10%), so the path that the coarse one chose may not be quite the lowest. The cell's size wasn't tested. Relaxation volumes come from the coarse mesh, and were up to 12% off for five interstitials, and probably about 20% for copper's vacancy, though one doubtful test gave 50%. A hop that seemed to lie well under the highest had only one single point, which can miss its top.", "host": {"name": "β-W", "structure": "A15 (the β phase)", "space_group": "Pm-3n (223)", "r²SCAN lattice constants, Å": [5.061, 5.061, 5.061], "r²SCAN bulk modulus, under a uniform stretch with no relaxation, GPa": 316, "supercell": "128 sites, about 14 Å or more from their images"}, "traps": "In r²SCAN, a vacancy binds this guest by 5.57 eV. With vacancies in equilibrium, r²SCAN has only about 10^-15 of the guests as interstitials at 400 °C. So a measured diffusivity would be that much lower, unless the guest moves faster with vacancies, which wasn't calculated. Such traps lower the effective diffusivity, but not the steady permeation by interstitials.", "values": {"migration barrier in all three dimensions, eV": {"static": {"r²SCAN": 1.02, "r²SCAN+rVV10": 1.05, "PBEsol": 1.09, "RPBE": 0.96}, "with zero-point energies": {"r²SCAN": 1.0, "r²SCAN+rVV10": 1.03, "PBEsol": 1.06, "RPBE": 0.94}}, "agreement": "r²SCAN, r²SCAN+rVV10, PBEsol and RPBE put the lowest static barrier from 0.96 to 1.09 eV, a spread of 13% of r²SCAN's value.", "diffusivity": {"log₁₀ D, with D in m²/s": {"100 °C": {"r²SCAN": -19.8, "r²SCAN+rVV10": -20.1, "PBEsol": -20.5, "RPBE": -19.1}, "400 °C": {"r²SCAN": -13.6, "r²SCAN+rVV10": -13.7, "PBEsol": -14.0, "RPBE": -13.2}, "800 °C": {"r²SCAN": -10.7, "r²SCAN+rVV10": -10.8, "PBEsol": -10.9, "RPBE": -10.5}}, "activation energy at 400 °C, eV": {"r²SCAN": 1.03, "r²SCAN+rVV10": 1.05, "PBEsol": 1.09, "RPBE": 0.98}, "log₁₀ D₀ at 400 °C, with D₀ in m²/s": {"r²SCAN": -5.8, "r²SCAN+rVV10": -5.8, "PBEsol": -5.8, "RPBE": -5.9}}, "log₁₀ of the permeability, in atoms m⁻¹ s⁻¹": {"under Cl₂": {"100 °C": {"r²SCAN": -82.4, "r²SCAN+rVV10": -80.6, "PBEsol": -74.4, "RPBE": -82.9}, "400 °C": {"r²SCAN": -37.8, "r²SCAN+rVV10": -36.8, "PBEsol": -33.3, "RPBE": -38.1}, "800 °C": {"r²SCAN": -17.1, "r²SCAN+rVV10": -16.4, "PBEsol": -14.2, "RPBE": -17.3}}, "under HCl and H₂": {"100 °C": {"r²SCAN": -95.7, "r²SCAN+rVV10": -93.8, "PBEsol": -87.2, "RPBE": -95.4}, "400 °C": {"r²SCAN": -45.4, "r²SCAN+rVV10": -44.3, "PBEsol": -40.6, "RPBE": -45.2}, "800 °C": {"r²SCAN": -21.9, "r²SCAN+rVV10": -21.3, "PBEsol": -18.9, "RPBE": -21.8}}}}, "the lowest form, in r²SCAN": {"form": "The guest lies 1.79 Å from the nearest site, which is one of W.", "guest's nearest atoms' distances, Å": {"W": [2.2, 2.2, 2.2, 2.24, 2.24]}, "guest's Bader charge, e": -1.1, "guest's Bader volume, Å³": 12.3, "quanta of the guest's vibrations, meV": [52, 57, 57], "relaxation volume, Å³": 16.3, "strain energy of the fixed cell, eV": 0.13, "atoms around the guest (x y z from it, Å)": "W 0.00 -1.55 -1.55; W 1.55 0.00 1.55; W -1.55 1.55 0.00; W -1.30 -1.30 1.30; W 1.30 1.30 -1.30; W -2.58 -1.29 -1.29; W -1.29 1.29 2.58; W 1.29 -2.58 1.29; W 2.58 -1.29 -1.29; W -1.29 1.29 -2.58; W 1.29 2.58 1.29"}, "the highest saddle for travel in all three dimensions, in r²SCAN": {"on a hop in which": "the guest moves 1.27 Å", "form": "The guest lies 1.49 Å from the nearest site, which is one of W.", "guest's nearest atoms' distances, Å": {"W": [2.15, 2.18, 2.19, 2.25, 2.77]}, "guest's Bader charge, e": -1.01, "guest's Bader volume, Å³": 12.7, "quanta of the guest's vibrations across the path, meV": [50, 72], "relaxation volume, Å³": 18.3, "strain energy of the fixed cell, eV": 0.16, "atoms around the guest (x y z from it, Å)": "W -0.30 -0.27 -2.11; W 1.16 1.20 1.40; W -1.77 -0.20 1.26; W 1.04 -1.52 1.29; W 2.29 -0.21 -1.55; W 0.95 2.32 -1.44; W -1.64 2.39 -0.16; W -1.61 -2.75 -0.20; W -2.86 -0.20 -1.45; W 0.95 -2.74 -1.46"}, "path": {"about": "These hops can be repeated without end, with any steps between forms that differ by under 0.35 Å, which are taken to have no barrier and aren't listed. Energies here are r²SCAN's with the quicker settings, which can be 0.1 eV or more off, over form A, which is the lowest. A form with no energy wasn't fully relaxed in DFT, and its shape may be a learned potential's.", "forms": {"A": {"energy, eV": 0.0, "form": "The guest lies 1.79 Å from the nearest site, which is one of W.", "guest's nearest atoms' distances, Å": {"W": [2.2, 2.2, 2.2, 2.24, 2.24]}}, "B": {"energy, eV": null, "form": "The guest lies 1.48 Å from the nearest site, which is one of W.", "guest's nearest atoms' distances, Å": {"W": [2.15, 2.18, 2.2, 2.22, 2.77]}}}, "hops": [{"from": "A", "to": "B", "in which": "the guest moves 1.27 Å", "top, eV": 1.01}, {"from": "B", "to": "A", "in which": "the guest moves 1.27 Å", "top, eV": 1.01}]}, "run_times": ["a perfect crystal, relaxed in r²SCAN in VASP, 3 runs (1 to 8 atoms): 75 to 435 s each on 32 vCPUs (AMD EPYC).", "a perfect crystal, relaxed in PBEsol in VASP, 2 runs (1 to 8 atoms): 55 to 154 s each on 32 vCPUs (AMD EPYC).", "a perfect crystal, relaxed in RPBE in VASP, 2 runs (1 to 8 atoms): 168 to 237 s each on 32 vCPUs (AMD EPYC, Intel Xeon).", "a perfect crystal, relaxed in r²SCAN+rVV10 in VASP, 2 runs (1 to 8 atoms): 73 to 271 s each on 32 vCPUs (AMD EPYC).", "a reference gas, relaxed in r²SCAN in VASP, with its vibrations, 3 runs (2 atoms): 197 to 272 s each on 16 vCPUs (AMD EPYC).", "a reference gas, relaxed in PBEsol in VASP, with its vibrations, 3 runs (2 atoms): 118 to 195 s each on 16 vCPUs (AMD EPYC).", "a reference gas, relaxed in RPBE in VASP, with its vibrations, 3 runs (2 atoms): 90 to 118 s each on 16 vCPUs (AMD EPYC).", "a reference gas, relaxed in r²SCAN+rVV10 in VASP, with its vibrations, 3 runs (2 atoms): 550 to 918 s each on 16 vCPUs (AMD EPYC).", "single points in r²SCAN and r²SCAN+rVV10 in VASP, with Bader charges by critic2, and r²SCAN's levels on the fine mesh, 4 runs (128 to 129 atoms): 5,396 to 11,059 s each on 32 vCPUs (AMD EPYC, Intel Xeon).", "a PBEsol single point in VASP, on the coarse mesh, 4 runs (128 to 129 atoms): 1,708 to 2,254 s each on 16 vCPUs (AMD EPYC, Intel Xeon).", "a RPBE single point in VASP, on the coarse mesh, 4 runs (128 to 129 atoms): 1,576 to 2,467 s each on 16 vCPUs (AMD EPYC, Intel Xeon).", "a search for forms and paths with the learned potential PET-OMat-S 1.0, which only proposes structures (129 atoms): 322 s on 8 vCPUs (Intel Xeon).", "a search for forms and paths with the learned potential PET-MAD-S 1.6, which only proposes structures (129 atoms): 772 s on 8 vCPUs (Intel Xeon).", "the choice of the next runs, with any further paths from the learned potential PET-OMat-S 1.0, 4 runs: 2 to 3 s each on 4 vCPUs (AMD EPYC, Intel Xeon).", "a r²SCAN single point in VASP, to screen a proposed structure, 4 runs (129 atoms): 1,723 to 2,707 s each on 16 vCPUs (AMD EPYC).", "a r²SCAN relaxation in VASP, with the guest's force constants (129 atoms): 6,857 s on 32 vCPUs (AMD EPYC).", "a r²SCAN search for a saddle in VASP, with the guest's force constants and a descent to its ends, 2 runs (129 atoms): 16,873 to 36,451 s each on 32 vCPUs (AMD EPYC).", "PBEsol single points in VASP, with and without spin, 2 runs (129 atoms): 4,823 to 5,715 s each on 16 vCPUs (AMD EPYC)."]}